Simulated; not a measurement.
{"formula": "CaZrNi2", "space_group": "P4/mmm", "property": "orbital make-up of the electronic states", "method": {"name": "r²SCAN, with Löwdin's projections of the states", "program": "our DFT code", "known_error": "In our tests on 61 crystals, our DFT code and VASP agreed within 0.05 eV on a centre and 1 point on a share nine times in ten, but another choice of orbitals often changes a share by 10 to 60% of itself, and typically moves a centre by 0.1 eV, or by 0.3 for an early metal's d and 0.7 for a metal's p."}, "notes": ["Our DFT code projects the states on free atoms' orbitals, made orthogonal by Löwdin's method, and our own script averages over energy, so counts and shares are approximate.", "A shell's centre is the mean energy of the middle 80% of its filled states, over all its element's atoms, and its marks are the means around their 10% and 90% points. Its count includes its share of the bonds, so a formally empty shell has one too.", "Energies are from the Fermi level, and states are counted down to −12 eV, or −17 for Zr 4d. A shell may have gaps between its marks, so its centre is a mean and needn't be a level. Weight in a distant band can pull a mark far out, and the centre too.", "Densities of states are of both spins, and are converged to about 5%, except beside narrow peaks and in dips. Those at the Fermi level are averaged over about 0.1 eV, so beside a steep edge they take in its tail.", "The rest of the states lies in shells that aren't named, such as most elements' outer s, or in no orbital, as between the atoms. Most metals' empty p shells aren't projected on, so their neighbours' counts and shares take in part of that weight.", "The empty d shell of Ca is projected on for the shares, and not for the counts.", "The d shell of Ca is wide enough to take in part of the neighbours' states, so its weight at the Fermi level can be too high."], "structure": {"cell": {"a": 3.268, "c": 6.853}, "sites": [["Ca", "1a", 0, 0, 0], ["Zr", "1b", 0, 0, 0.5], ["Ni", "2h", 0.5, 0.5, 0.3072]], "relaxed_in": "r²SCAN", "starting_structure": "a guess, made by putting other elements into a known structure and scaling its cell"}, "values": {"filled_shells": {"Zr 4d": {"electrons_per_atom": 3.3, "centre_eV": -2.49, "lower_mark_eV": -3.9, "upper_mark_eV": -0.5}, "Ni 3d": {"electrons_per_atom": 8.9, "centre_eV": -1.86, "lower_mark_eV": -2.8, "upper_mark_eV": -1.0}}, "states_at_the_fermi_level_per_eV_per_atom": 0.63, "mean_states_per_eV_per_atom_in_ranges_from_the_fermi_level": {"−1.5 to 0 eV": 1.25, "−0.3 to 0 eV": 0.71, "0 to 0.3 eV": 0.56, "0 to 1.5 eV": 0.69}, "shares_at_the_fermi_level_percent": {"Ni 3d": 32, "Zr 4d": 31, "Ca 3d": 15, "the rest": 22}, "states_at_the_fermi_level_per_eV_per_atom_of_its_element": {"Ca 3d": 0.39, "Zr 4d": 0.79, "Ni 3d": 0.4}}, "ground_state": {"method": "r²SCAN", "program": "our DFT code", "energy_above_hull_meV_per_atom": 102, "magnetic_order": "none"}, "notes_on_the_results": {"notes": ["Within 1.5 eV of the Fermi level the density of states, per eV and atom and averaged over about 0.1 eV, is highest (3.32) at −1.35 eV. It stays above half of that from −2.58 to −1.18 eV, which reaches beyond those 1.5 eV. Within 1.5 eV of the Fermi level it is lowest (0.53) at +0.25 eV."]}, "run_times": {"this_property": ["Our DFT code, r²SCAN single point with density of states, 2 runs (4 atoms, 605 k-points, 4,000-point k-mesh for the density of states): 19 to 25 s each on 4 vCPUs (AMD EPYC).", "Of these, the runs added for the analysis of the shells (methods run: r²SCAN) used 76 vCPU-seconds.", "Of these, the runs added for the analysis of the Fermi level (methods run: r²SCAN) used 1.7 vCPU-minutes.", "A calculation may also rest on runs that weren't added for it."]}}